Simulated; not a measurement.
{"formula": "Tl3InCl6", "space_group": "P4_2/m", "property": "Bader charges", "method": {"name": "r²SCAN+rVV10, with Bader's analysis of the density", "program": "our DFT code", "known_error": "In our tests on over 100 crystals, our DFT code's and VASP's mean charges of an element differed by 0.01 e in the median, and by about 0.3 e at most, in perchlorates, where our DFT code's match a calculation with all the electrons."}, "notes": ["A Bader charge is not an oxidation state: in a salt it's usually smaller, and in an alloy it also counts how the atoms share the space.", "Our own script averages the atoms' charges, and gives any maximum of the density on a bond between two like atoms of a non-metal or metalloid to those atoms.", "The values leave out spin–orbit coupling.", "The remaining notes are on the crystal's structure and ground state.", "Without spin–orbit coupling, the gap in r²SCAN+rVV10 of a halide of Tl or Pb is typically about 10% too narrow.", "With spin–orbit coupling a gap in r²SCAN+rVV10 is usually too narrow, so it needn't be nearer the real one than the gap without."], "structure": {"cell": {"a": 8.73, "c": 7.172}, "sites": [["Tl", "2a", 0, 0, 0], ["Tl", "4j", 0.4143, 0.2354, 0], ["In", "2c", 0, 0.5, 0], ["Cl", "4j", 0.28, 0.5722, 0], ["Cl", "8k", 0.0617, 0.304, 0.2479]], "relaxed_in": "r²SCAN+rVV10", "starting_structure": "a guess, made by putting other elements into another crystal's structure, and relaxing or resizing it with learned potentials"}, "values": {"mean_charges_e": {"Tl": 0.77, "In": 1.74, "Cl": -0.68}, "mean_basin_volumes_Å3": {"Tl": 29.4, "In": 13.4, "Cl": 28.6}}, "ground_state": {"method": "r²SCAN+rVV10", "program": "our DFT code", "energy_above_hull_meV_per_atom": 0, "magnetic_order": "none"}, "run_times": {"this_property": ["Our DFT code, r²SCAN+rVV10 single point with Bader charges (20 atoms, 72 k-points): 11 s on 16 vCPUs (Intel Xeon)."]}}